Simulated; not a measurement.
{"film": "amorphous InGaZnO₄ (cooled at 270 K/ps)", "defect": "an oxygen vacancy", "series": "Oxygen vacancies in amorphous InGaZnO₄ (cooled at 270 K/ps), from site to site", "method": "Plane-wave PAW DFT in our DFT code, at the one k-point (¼, ¼, ¼) and at the film's own fixed lattice. r²SCAN found the structures, with the middle of a smooth cutoff at 330 eV in the searches and then at 540 eV. HSE06, DD-PBE0 and HISS are single points at those structures, at 510 eV. DD-PBE0 has 1/ε∞ = 0.279 of exact exchange, by the film's calculated ε∞, and HISS is a double range-separated hybrid. An even number of electrons was relaxed without spin, and then tested for a lower magnetic state in r²SCAN, but in the hybrids only at saddles with a narrow gap. \"HSE06, relaxed\" is no single point, but has each structure converged again in HSE06. At each charge DFT relaxed starting structures about the site, and for a full shell that stayed there a learned potential proposed more. The lowest form at the site was taken, which needn't be the lowest in the cell. Where hops were searched, it then settled, step by step, into any lower minimum that it reaches with its electrons kept, either over less than 0.2 eV or, if that minimum is no hop away, by a way no higher than its lowest hop. Values are for the settled form unless they say otherwise. A vacancy lies at that O site of the perfect film which is left over when all O are matched to those by the least movement, so it can move while trapped electrons stay on some of the same metals. An ionised one often settles at another site, and its main level then includes that move. Annealing, which wasn't done, would let an ionised one find lower sites and the glass close up further about it, and so raise its levels. A hop moves an O or H by over 1.5 Å to another site, or changes what an H is bonded to. It keeps any trapped electrons at every minimum and saddle on its way, and in r²SCAN has a barrier back of at least 0.15 eV. Its barrier is r²SCAN's highest saddle over the start, with no zero-point energy or correction for images. Where it has several, those within 0.1 eV of that one were tested too, and some lower ones, as where its prefactor is large. Its rate adds the waiting time over any of them that lengthens the wait by a quarter or more in some method. An untested one may still be the slowest. A rate is along that one way, and counts no time in any minimum but the start. A hop's end may fall further. A single hop may be undone, so these aren't the activation energies of diffusion. Climbing-image nudged elastic bands (NEBs) ran towards the likeliest neighbouring minima. A saddle was sought at each hump, and any that converged was relaxed down both sides, until saddles, or NEBs with no hump, joined the two ends, or a few rounds had run. The lowest hops found are given, with each sort of end in turn. Rates are from harmonic transition-state theory with quantum modes and no thermal expansion, times Skodje and Truhlar's tunnelling factor for a parabolic barrier. A prefactor is one saddle's rate divided by exp(−barrier/kT), so it includes the zero-point energy, which the barrier leaves out. Every method's rate has r²SCAN's prefactor, in which any other mode within 15 cm⁻¹ of zero counts as 15. The modes are the whole cell's, at the lower cutoff. Structures and charges are r²SCAN's. In, Ga and Zn count as bonded to O within 2.65, 2.35 and 2.5 Å, and to H within 2.45, 2.2 and 2.25. A bond to O is broken or made if it passes that by 0.15 Å on both sides. Coordinates are in Å from the O, the vacant site, the H or the middle of two H.", "film's_making": "The film is modelled by 8 cubic, periodic and stoichiometric cells of 168 atoms, with no surface and no hydrogen of their own. A learned potential cooled each from a melt, at 270 K/ps from 1,900 to 700 K, at no pressure. r²SCAN relaxed the cells to zero pressure, though a cube keeps a shear stress of about 1 GPa, and aged them: it put a vacancy (neutral, and +2) or a proton at each O, or a hydride beside each metal atom, relaxed, undid that and relaxed again, and kept any form that was over 0.04 eV lower with no O–O or metal–metal bond. A wider search can still find lower ones. A sputtered or ALD film isn't made so, and its structure may differ.", "known_errors": "At 34 sites r²SCAN's search was repeated with twice the effort and another seed. Of their 50 lowest barriers, 37 stayed within 0.05 eV. The rest moved by a median of 24%, and three several-fold, mostly as the defect began in another form. At the full cutoff and with opposite finite differences, 12 hops' r²SCAN prefactors moved by 0.08 of a decade (root mean square; 20%), but the harmonic approximation itself wasn't tested. Converged again in cells eight times as large, in r²SCAN at the lower cutoff, 61 barriers moved by 0.10 eV (root mean square; 12% of their mean), and most where the defect rearranges the film widely. Nine more had saddles whose filled level lay over r²SCAN's conduction edge or within 0.3 eV of it, and at least four of those ionised. Even with their electrons kept at the defect, the nine fell by 25% on average (17% in HSE06 at those structures), and two by over 75%. At the same structures, 31 r²SCAN barriers differed in VASP by 0.05 eV (root mean square; 6%). Against the RPA at the same structures, 36 barriers of defects with H were on average 12% lower in r²SCAN, and 7 to 8% in HSE06 and DD-PBE0, while HISS's scattered by 12%. For 24 of bare vacancies, the root mean square difference was 5% in HSE06 and DD-PBE0, 10% in r²SCAN and 14% in HISS. ", "lab_check": "We found no measured barrier or rate that is known to be this defect's, so these values are unchecked. Models of films' anneals and transistors' drift that were built on like calculations have missed their tests against measurements.", "cell": {"atoms": "In24 Ga24 Zn24 O96", "side_Å": 12.87, "film's_density_g/cm³": 5.75}, "site": "cell 4, site 79 (InGaZn2), an O that was chosen at random, apart from its cell's others", "charges": [{"charge": "+2", "start": {"vacant_O_site_in_the_perfect_film": {"its_metals_(and_how_many_O_each_has)": "Ga at 1.84 Å (4 O), Zn at 2.05 Å (4 O), In at 2.14 Å (6 O), Zn at 2.18 Å (4 O)", "Bader_charge_e": -1.32, "electron's_potential_energy_over_the_mean_at_O_eV": -0.22}}, "search": "12 relaxations at neighbouring places, 39 NEBs and 38 saddles", "hops": [{"hop": "the vacancy moves", "saddles_on_the_way": 2, "film's_change": {"furthest_move": "O by 2.28 Å", "move_over_0.5_Å": "12 O, 3 Ga, 3 Zn and 2 In", "bonds_broken": "6 In–O, 3 Ga–O and 1 Zn–O", "bonds_made": "3 In–O, 4 Ga–O and 7 Zn–O"}, "saddle": {"its_unstable_mode_moves_most": "O", "moving_O's_metals": "Ga at 1.74 Å (3 O), In at 2.13 Å (5 O)", "atoms_within_3.5_Å_of_the_moving_O_xyz": "O 0.00 0.00 0.00; Ga -0.34 -1.68 -0.33; In -0.80 1.59 1.16; Ga 1.37 -0.27 2.37; O -0.49 0.16 2.71; O 0.01 3.01 -0.20; O 0.65 -2.72 -1.42; O -1.86 -2.59 0.10; O 2.87 -0.71 1.39; O -2.83 1.55 0.65; O 2.48 -0.65 -2.29", "imaginary_wavenumber_cm⁻¹": 116}, "end": {"metals_about_the_emptied_site": "InGa2"}, "end_over_the_start_eV": {"r²SCAN": -1.17, "HSE06": -1.26, "DD-PBE0": -1.27, "HISS": -1.27, "HSE06, relaxed": -1.26}, "barrier_eV": {"r²SCAN": 0.34, "HSE06": 0.41, "DD-PBE0": 0.46, "HISS": 0.64, "HSE06, relaxed": 0.42}, "barrier's_range_across_methods": {"eV": 0.3, "percent_of_their_mean": 65}, "zero-point_change_eV": -0.05, "rates": {"100 °C": {"prefactor_THz": 6.7, "log10_of_the_rate_per_second": {"r²SCAN": 8.2, "HSE06": 7.2, "DD-PBE0": 6.6, "HISS": 4.2, "HSE06, relaxed": 7.2}, "range_in_decades": 4.0}, "250 °C": {"prefactor_THz": 5.3, "log10_of_the_rate_per_second": {"r²SCAN": 9.4, "HSE06": 8.7, "DD-PBE0": 8.3, "HISS": 6.6, "HSE06, relaxed": 8.7}, "range_in_decades": 2.8}, "400 °C": {"prefactor_THz": 4.7, "log10_of_the_rate_per_second": {"r²SCAN": 10.1, "HSE06": 9.6, "DD-PBE0": 9.2, "HISS": 7.9, "HSE06, relaxed": 9.5}, "range_in_decades": 2.2}}}, {"hop": "the vacancy moves", "saddles_on_the_way": 1, "film's_change": {"furthest_move": "O by 2.04 Å", "move_over_0.5_Å": "1 O, 3 Zn and 1 Ga", "bonds_broken": "2 Zn–O", "bonds_made": "1 Ga–O and 3 Zn–O"}, "saddle": {"its_unstable_mode_moves_most": "O", "moving_O's_metals": "Zn at 1.89 Å (3 O), In at 2.03 Å (5 O)", "atoms_within_3.5_Å_of_the_moving_O_xyz": "O 0.00 0.00 0.00; Zn -1.80 -0.16 0.57; In 0.97 -0.20 -1.78; Zn 0.21 2.56 0.13; O -1.47 0.59 2.30; In 0.57 0.60 2.69; O 1.56 1.91 1.38; O -0.86 -0.93 -2.78; O 1.49 -1.36 2.32; O 2.71 1.01 -1.13; Zn -1.61 -2.18 -1.57; Ga 1.12 -2.69 1.21; O -2.99 -1.18 -0.48", "imaginary_wavenumber_cm⁻¹": 167}, "end": {"metals_about_the_emptied_site": "InZn3"}, "end_over_the_start_eV": {"r²SCAN": -1.37, "HSE06": -1.38, "DD-PBE0": -1.41, "HISS": -1.47, "HSE06, relaxed": -1.38}, "barrier_eV": {"r²SCAN": 0.35, "HSE06": 0.35, "DD-PBE0": 0.36, "HISS": 0.37, "HSE06, relaxed": 0.36}, "barrier's_range_across_methods": {"eV": 0.01, "percent_of_their_mean": 4}, "zero-point_change_eV": 0.0, "rates": {"100 °C": {"prefactor_THz": 7.0, "log10_of_the_rate_per_second": {"r²SCAN": 8.1, "HSE06": 8.1, "DD-PBE0": 8.0, "HISS": 7.9, "HSE06, relaxed": 8.0}, "range_in_decades": 0.2}, "250 °C": {"prefactor_THz": 7.4, "log10_of_the_rate_per_second": {"r²SCAN": 9.5, "HSE06": 9.5, "DD-PBE0": 9.4, "HISS": 9.3, "HSE06, relaxed": 9.4}, "range_in_decades": 0.1}, "400 °C": {"prefactor_THz": 7.6, "log10_of_the_rate_per_second": {"r²SCAN": 10.2, "HSE06": 10.2, "DD-PBE0": 10.2, "HISS": 10.1, "HSE06, relaxed": 10.2}, "range_in_decades": 0.1}}}, {"hop": "the vacancy moves", "saddles_on_the_way": 5, "film's_change": {"furthest_move": "O by 3.02 Å", "move_over_0.5_Å": "5 O, 3 Zn, 1 Ga and 1 In", "bonds_broken": "3 In–O, 3 Ga–O and 3 Zn–O", "bonds_made": "3 In–O, 1 Ga–O and 5 Zn–O"}, "saddle": {"its_unstable_mode_moves_most": "O", "moving_O's_metals": "Ga at 1.78 Å (4 O), Ga at 1.84 Å (4 O)", "atoms_within_3.5_Å_of_the_moving_O_xyz": "O 0.00 0.00 0.00; Ga -1.61 0.54 -0.54; Ga 1.02 0.73 -1.35; O 1.23 -1.65 1.51; O -0.58 1.41 -2.12; Ga 0.10 -0.74 2.63; O -2.70 -0.97 0.03; O 1.87 2.21 -0.66; O -0.83 0.84 2.77; O 1.81 -0.57 -2.49; Zn 0.00 -1.62 -2.93; O 2.81 0.51 1.86; O -2.90 1.79 -0.19", "imaginary_wavenumber_cm⁻¹": 68}, "end": {"metals_about_the_emptied_site": "InGa3"}, "end_over_the_start_eV": {"r²SCAN": -1.78, "HSE06": -1.88, "DD-PBE0": -1.87, "HISS": -1.92, "HSE06, relaxed": -1.88}, "barrier_eV": {"r²SCAN": 0.39, "HSE06": 0.4, "DD-PBE0": 0.46, "HISS": 0.65, "HSE06, relaxed": 0.38}, "barrier's_range_across_methods": {"eV": 0.27, "percent_of_their_mean": 59}, "zero-point_change_eV": -0.08, "other_saddles_that_slow_it": [{"over_r²SCAN's_highest_eV": {"r²SCAN": -0.15, "HSE06": -0.16, "DD-PBE0": -0.21, "HISS": -0.36}, "imaginary_wavenumber_cm⁻¹": 94, "zero-point_change_eV": -0.02, "prefactor_THz": {"100 °C": 29.0, "250 °C": 29.0, "400 °C": 30.0}}], "rates": {"100 °C": {"prefactor_THz": 170.0, "log10_of_the_rate_per_second": {"r²SCAN": 8.9, "HSE06": 8.8, "DD-PBE0": 8.0, "HISS": 5.5, "HSE06, relaxed": 9.1}, "range_in_decades": 3.6}, "250 °C": {"prefactor_THz": 130.0, "log10_of_the_rate_per_second": {"r²SCAN": 10.3, "HSE06": 10.2, "DD-PBE0": 9.6, "HISS": 7.8, "HSE06, relaxed": 10.4}, "range_in_decades": 2.6}, "400 °C": {"prefactor_THz": 110.0, "log10_of_the_rate_per_second": {"r²SCAN": 11.0, "HSE06": 10.9, "DD-PBE0": 10.5, "HISS": 9.2, "HSE06, relaxed": 11.1}, "range_in_decades": 1.9}}, "notes": ["Its rates count the other saddle given too, while the barrier and the prefactor beside them are those of r²SCAN's highest alone. A height over it is from single points at both saddles, as the search left them, with spin tested only at a narrow gap. Relaxed HSE06 takes HSE06's."]}]}, {"charge": "0", "start": {"vacant_O_site_in_the_perfect_film": {"its_metals_(and_how_many_O_each_has)": "Ga at 1.84 Å (4 O), Zn at 2.05 Å (4 O), In at 2.14 Å (6 O), Zn at 2.18 Å (4 O)", "Bader_charge_e": -1.32, "electron's_potential_energy_over_the_mean_at_O_eV": -0.22}, "trapped_electrons": {"of_the_highest_filled_level": "Ga with 3 O has 23% (and gains 0.75 e), In with 5 O has 12% (and gains 0.41 e)", "closest_of_those_metals": "Ga–In at 2.92 Å, against 3.60 in the perfect film"}}, "search": "13 relaxations at neighbouring places, 16 NEBs and 16 saddles", "ionising": "It can give electrons to the conduction band. In r²SCAN the lowest such way found has its top 1.42 eV over the start. That is only an upper bound, and has no rate, since the band lies well over its true edge at this k-point. That way is lower than any hop that was found at this charge, so in r²SCAN it would probably ionise first.", "hops": [{"hop": "the vacancy moves", "saddles_on_the_way": 1, "film's_change": {"furthest_move": "O by 3.37 Å", "move_over_0.5_Å": "1 O and 1 In", "bonds_broken": "4 In–O", "bonds_made": "1 In–O, 1 Ga–O and 2 Zn–O"}, "saddle": {"its_unstable_mode_moves_most": "O", "moving_O's_metals": "In at 2.14 Å (6 O), In at 2.14 Å (5 O), Zn at 2.29 Å (4 O)", "atoms_within_3.5_Å_of_the_moving_O_xyz": "O 0.00 0.00 0.00; In 1.69 -1.29 -0.18; In -0.26 2.12 0.14; Zn -2.25 -0.04 0.40; Ga -0.04 -0.18 2.36; O -2.11 1.34 -1.00; O 1.00 -1.69 1.87; O 2.74 0.37 0.94; In -1.37 0.29 -2.59; O -2.63 -1.87 0.48; O 0.84 -2.90 -1.33", "imaginary_wavenumber_cm⁻¹": 238}, "end": {"trapped_electrons": {"of_the_highest_filled_level": "In with 3 O has 25% (and gains 0.89 e), In with 5 O has 9% (and gains 0.26 e)", "closest_of_those_metals": "In–In at 3.13 Å, against 3.76 in the perfect film"}, "metals_about_the_emptied_site": "In3"}, "end_over_the_start_eV": {"r²SCAN": -0.54, "HSE06": -0.64, "DD-PBE0": -0.65, "HISS": -0.72, "HSE06, relaxed": -0.63}, "barrier_eV": {"r²SCAN": 1.47, "HSE06": 1.6, "DD-PBE0": 1.71, "HISS": 2.0, "HSE06, relaxed": 1.58}, "barrier's_range_across_methods": {"eV": 0.54, "percent_of_their_mean": 32}, "zero-point_change_eV": -0.07, "rates": {"100 °C": {"prefactor_THz": 200.0, "log10_of_the_rate_per_second": {"DD-PBE0": -8.7, "HISS": -12.8, "HSE06, relaxed": -7.0}, "range_in_decades": 5.8}, "250 °C": {"prefactor_THz": 170.0, "log10_of_the_rate_per_second": {"DD-PBE0": -2.2, "HISS": -5.1, "HSE06, relaxed": -1.0}, "range_in_decades": 4.1}, "400 °C": {"prefactor_THz": 150.0, "log10_of_the_rate_per_second": {"DD-PBE0": 1.4, "HISS": -0.8, "HSE06, relaxed": 2.4}, "range_in_decades": 3.2}}, "notes": ["At the saddle, in r²SCAN and HSE06, the highest filled level lies over the conduction edge or within 0.3 eV of it, so in a larger cell the band may take its electrons."]}]}], "note_on_the_runs": "A run of rough relaxations has up to four, with the time of all and the steps of the longest.", "run_times": ["rough r²SCAN relaxations of a search, in our DFT code, 7 runs (167 atoms): 168 to 395 s each on 8 vCPUs (AMD EPYC, Intel Xeon).", "rough r²SCAN bands, with their saddles and descents, in our DFT code, 55 runs (167 atoms): 119 to 1,502 s each on 8 vCPUs (AMD EPYC, Intel Xeon).", "r²SCAN saddle search and single point, in our DFT code, 5 runs (167 atoms): 218 to 484 s each on 8 vCPUs (AMD EPYC).", "single points in HSE06, DD-PBE0, HISS, with the search for lower states, in our DFT code, 8 runs (167 atoms): 37 to 122 s each on one H200.", "HSE06 saddle search and single point, in our DFT code, 4 runs (167 atoms): 28 to 34 s each on one H200.", "r²SCAN relaxation and single point, in our DFT code, 4 runs (167 atoms): 158 to 209 s each on 8 vCPUs (AMD EPYC).", "HSE06 relaxation and single point, in our DFT code, 4 runs (167 atoms): 20 to 38 s each on one H200.", "the whole cell's rough r²SCAN force constants, by finite differences, in our DFT code, 6 runs (167 atoms): 171 to 218 s each on one H200.", "the whole cell's rough r²SCAN force constants, by finite differences, in our DFT code, 4 runs (167 atoms): 179 to 203 s each on one H100.", "single points in r²SCAN, HSE06, DD-PBE0, HISS, with the search for lower states, in our DFT code, 5 runs (167 atoms): 44 to 70 s each on one H100."]}